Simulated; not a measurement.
{"series": "Ordered monolayers: R = biphenyl-4-yl; bare Ni(111); 4.81 molecules per nm²", "what_changes": "the head", "about": "These values are gathered from the members' own records, and the series may have further members that aren't given here. A pair of members is compared in the methods that have both. The methods disagree on it if two put it in opposite orders, each by more than any stated margin, and it's otherwise too close to tell if one is within that margin. Signs are counted likewise. A percentage is null where the mean size is within the margin. Agreement between methods doesn't show that they're right.", "quantities": [{"quantity": "the energy of the equation, per molecule, in eV", "methods_and_checks": ["Plane-wave PAW DFT in VASP 6.6.1, at 0 K with no vibrations. rev-vdW-DF2 relaxed the structures, and r²SCAN+rVV10, optB88-vdW and BEEF-vdW are single points on those. These calculations missed our marks against measured monolayers, as their changes of work function are off by 69 to 87%, mostly too negative, and their energies are unchecked. A second, harder search of 55 random layers found a packing over 0.1 eV lower for 3 of them, by up to 0.3 eV (16%). It moved their changes of work function, which depend strongly on the packing, by about 0.14 eV (12%) on average, and by up to 1.6 eV."], "members": [{"member": "R–COOH → RCOO* + ½ H₂", "rev-vdW-DF2": -1.52, "r²SCAN+rVV10": -1.9, "optB88-vdW": -1.92, "BEEF-vdW": -1.04}, {"member": "R–PO(OH)₂ → RPO₃H* + ½ H₂", "rev-vdW-DF2": -2.05, "r²SCAN+rVV10": -2.51, "optB88-vdW": -2.48, "BEEF-vdW": -1.1}, {"member": "R–SH → RS* + ½ H₂", "rev-vdW-DF2": -2.25, "r²SCAN+rVV10": -2.53, "optB88-vdW": -2.45, "BEEF-vdW": -1.52}], "agreement": {"margin": 0.1, "all methods": {"on_each_member's_sign": {"agree": 3, "disagree": 0}, "on_each_pair's_order": {"agree": 1, "disagree": 0, "too_close_to_tell": 2}}, "r²SCAN+rVV10 against rev-vdW-DF2": {"on_each_member's_sign": {"agree": 3, "disagree": 0}, "on_each_pair's_order": {"agree": 2, "disagree": 0, "too_close_to_tell": 1}, "mean_difference": -0.373, "mean_absolute_difference_as_percent_of_the_mean_size": 19.2, "mean_absolute_difference_in_changes_between_members_as_percent_of_their_mean_size": 24.7}, "optB88-vdW against rev-vdW-DF2": {"on_each_member's_sign": {"agree": 3, "disagree": 0}, "on_each_pair's_order": {"agree": 2, "disagree": 0, "too_close_to_tell": 1}, "mean_difference": -0.343, "mean_absolute_difference_as_percent_of_the_mean_size": 17.7, "mean_absolute_difference_in_changes_between_members_as_percent_of_their_mean_size": 31.5}, "BEEF-vdW against rev-vdW-DF2": {"on_each_member's_sign": {"agree": 3, "disagree": 0}, "on_each_pair's_order": {"agree": 2, "disagree": 0, "too_close_to_tell": 1}, "mean_difference": 0.72, "mean_absolute_difference_as_percent_of_the_mean_size": 37.1, "mean_absolute_difference_in_changes_between_members_as_percent_of_their_mean_size": 64.4}}}, {"quantity": "the change of work function, in eV", "methods_and_checks": ["Plane-wave PAW DFT in VASP 6.6.1, at 0 K with no vibrations. rev-vdW-DF2 relaxed the structures, and r²SCAN+rVV10, optB88-vdW and BEEF-vdW are single points on those. These calculations missed our marks against measured monolayers, as their changes of work function are off by 69 to 87%, mostly too negative, and their energies are unchecked. A second, harder search of 55 random layers found a packing over 0.1 eV lower for 3 of them, by up to 0.3 eV (16%). It moved their changes of work function, which depend strongly on the packing, by about 0.14 eV (12%) on average, and by up to 1.6 eV."], "members": [{"member": "R–COOH → RCOO* + ½ H₂", "rev-vdW-DF2": -1.77, "r²SCAN+rVV10": -1.69, "optB88-vdW": -1.72, "BEEF-vdW": -1.6}, {"member": "R–PO(OH)₂ → RPO₃H* + ½ H₂", "rev-vdW-DF2": -1.62, "r²SCAN+rVV10": -1.53, "optB88-vdW": -1.56, "BEEF-vdW": -1.42}, {"member": "R–SH → RS* + ½ H₂", "rev-vdW-DF2": -2.03, "r²SCAN+rVV10": -1.91, "optB88-vdW": -1.97, "BEEF-vdW": -1.83}], "agreement": {"margin": 0.3, "all methods": {"on_each_member's_sign": {"agree": 3, "disagree": 0}, "on_each_pair's_order": {"agree": 1, "disagree": 0, "too_close_to_tell": 2}}, "r²SCAN+rVV10 against rev-vdW-DF2": {"on_each_member's_sign": {"agree": 3, "disagree": 0}, "on_each_pair's_order": {"agree": 1, "disagree": 0, "too_close_to_tell": 2}, "mean_difference": 0.0967, "mean_absolute_difference_as_percent_of_the_mean_size": 5.4, "mean_absolute_difference_in_changes_between_members_as_percent_of_their_mean_size": null}, "optB88-vdW against rev-vdW-DF2": {"on_each_member's_sign": {"agree": 3, "disagree": 0}, "on_each_pair's_order": {"agree": 1, "disagree": 0, "too_close_to_tell": 2}, "mean_difference": 0.0567, "mean_absolute_difference_as_percent_of_the_mean_size": 3.1, "mean_absolute_difference_in_changes_between_members_as_percent_of_their_mean_size": null}, "BEEF-vdW against rev-vdW-DF2": {"on_each_member's_sign": {"agree": 3, "disagree": 0}, "on_each_pair's_order": {"agree": 1, "disagree": 0, "too_close_to_tell": 2}, "mean_difference": 0.19, "mean_absolute_difference_as_percent_of_the_mean_size": 10.5, "mean_absolute_difference_in_changes_between_members_as_percent_of_their_mean_size": null}}}]}